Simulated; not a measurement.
{"material": "Imm2 SrSi₆N₈(100) on Fm-3m GeTe(100)", "family": "junctions of semiconductors and insulators", "design": {"substrate": "GeTe Fm-3m", "film": "SrSi6N8", "fit": 1}, "method": "One abrupt interface between two stoichiometric slabs in vacuum, at 0 K, with the film strained to the substrate. Indices are on the axes of each space group's standard setting. Each crystal was relaxed beforehand in r²SCAN+rVV10 in VASP. The learned potential PET-MAD ranked its faces and endings, and with D3 chose the arrangement, and but for magnetic metals and some other magnets set the film's thinning and inner displacements and each slab's far face, which DFT holds as they are. r²SCAN+rVV10 in our DFT code (PAW, 480 eV, dipole correction) relaxed up to 6 Å on each side of the interface, and the same atoms of each slab alone, for up to three pairs of endings. The values are those of the pair with the highest work of separation less the cost of its two cuts, which is the potential's less what the bare slabs gain in DFT. Band edges are those of the unstrained bulk crystals in HSE06, plus any spin–orbit shift from r²SCAN in VASP, lined up by the atoms' potentials in each slab's middle, and followed to the interface along any field there.", "check_against_measurements": {"summary": "The valence offsets were compared with published measurements on 103 pairs, whatever face was measured, and the conduction offsets on 40, many of them derived from measured gaps. They were 0.91 and 0.93 eV off (root mean square). Half of the valence offsets were within 0.38 eV, but 19 missed by over 1 eV, and the worst by 3.9 eV. Sorted afterwards, those with a face that is said to be made neutral by a partly filled plane, or with a warning of a field, did no better than predicting no change, and those with a gap of over 6 eV were about 1.2 eV off. The work and the dipole are unchecked. About a fifth of the library was added after this comparison: most of its magnets, ordered alloys and semimetals, every crystal of over 24 atoms, and those with Pr, Nd or a noble gas.", "properties": {"valence offset": {"bar": "missed, with a mean error in a change of 0.92 eV, against a bar of 0.35 and 1.76 for predicting no change", "least_change_taken_as_resolved": "0.95 eV"}, "conduction offset": {"bar": "missed, with a mean error in a change of 0.70 eV, against a bar of 0.35 and 1.42 for predicting no change", "least_change_taken_as_resolved": "0.95 eV"}}}, "known_limit": "Our DFT code often warns that a k-mesh, which is shifted off Γ, lacks the crystal's symmetry. For 107 bulk crystals with that warning, the HSE06 gaps were within 0.1 eV of VASP's. Its effect on the slabs is untested.", "warnings": ["Spin–orbit coupling may close or invert GeTe's gap, which these edges don't allow for, so they may be out by a few tenths of an eV.", "Nothing tests how far the two crystals would react in time, or whether this interface could be grown. Other faces, endings or oxygen contents can give very different values."], "caution": "Some of these results are doubtful; see the notes after them.", "substrate": {"formula": "GeTe", "space_group": "Fm-3m", "lattice_lengths_A": [5.945, 5.945, 5.945], "face": "(100)", "cells_in_the_ending": 1, "outer_planes_before_relaxing": "GeTe, GeTe at 3.0 Å", "on_the_relaxed_bare_face": "each element's outermost atom lies at a depth of 0.0 Å for Te and 0.2 Å for Ge", "hse06_gap_eV": 0.28, "r2scan_rvv10_gap_without_spin_orbit_coupling_eV": 0.12, "spin_orbit_coupling_included": true, "bare_ionisation_energy_eV": 4.33, "bare_electron_affinity_eV": 4.04}, "film": {"formula": "SrSi6N8", "space_group": "Imm2", "lattice_lengths_A": [7.863, 9.268, 4.807], "face": "(100)", "cells_in_the_ending": 1, "outer_planes_before_relaxing": "N, Si₂N₂ at 0.8 Å, SrSi₂N₂ at 2.3 Å (the cut goes through a plane of Si₂N₃, and leaves it partly filled, with N)", "on_the_relaxed_bare_face": "each element's outermost atom lies at a depth of 0.0 Å for N, 0.8 Å for Si and 2.5 Å for Sr", "note": "The lattice lengths are the unstrained crystal's, and the bare levels the strained film's.", "hse06_gap_eV": 4.44, "r2scan_rvv10_gap_without_spin_orbit_coupling_eV": 3.67, "spin_orbit_coupling_included": true, "bare_ionisation_energy_eV": 7.46, "bare_electron_affinity_eV": 3.02}, "fit": "2 cells of SrSi₆N₈(100) on 5 of GeTe(100), with [001] along [01-3], in 88.3 Å² and 230 atoms; the film is strained by +1.4% and −2.2% in the plane and +0.3% along its normal", "values": {"valence_offset_eV": -2.47, "conduction_offset_eV": 1.69, "work_of_separation_J_per_m2": 1.06, "shortest_distance_across_A": 1.9, "interface_dipole_eV": 0.66, "alignment": "straddling (type I), with the lower conduction edge in GeTe and the higher valence edge in GeTe"}, "standard_errors": {}, "definitions": {"valence_offset_eV": "The film's valence edge less the substrate's.", "conduction_offset_eV": "The film's conduction edge less the substrate's.", "work_of_separation_J_per_m2": "The energy to part the interface into two relaxed slabs, with the film still strained.", "shortest_distance_across_A": "The shortest distance between an atom of the substrate and one of the film.", "interface_dipole_eV": "How far joining raises the film's levels against the substrate's, from where a common vacuum level puts them."}, "search": ["the learned potential PET-MAD, with D3's dispersion, relaxed 32 placings, and has a work of separation of 1.08 J/m² for this one", "GeTe ends, before relaxing and in one cell of its face, in GeTe, GeTe at 3.0 Å", "SrSi₆N₈ ends, before relaxing and in one cell of its face, in N, Si₂N₂ at 0.8 Å, SrSi₂N₂ at 2.3 Å (the cut goes through a plane of Si₂N₃, and leaves it partly filled, with N)"], "other_endings": [], "bonding": "shortest distance across 1.90 Å (N–Ge, the film's atom first); contacts within 1.17 times their covalent radii and 0.7 Å of both atoms' shortest: N–Ge 4.5 per nm² at 1.90–1.98 Å, Si–Ge 1.1 per nm² at 2.56 Å, Si–Te 3.4 per nm² at 2.60–2.66 Å", "structure": {"cell_A": [[4.204, 8.407, 0.0], [-8.407, 4.204, 0.0], [0.0, 0.0, 57.6]], "symbols": "Ge Te Ge Te Ge Te Ge Te Ge Te Ge Te Ge Te Ge Te Ge Te Ge Te Ge Te Ge Te Ge Te Ge Te Ge Te Ge Te Ge Te Ge Te Ge Te Ge Te Ge Te Ge Te Ge Te Ge Te Ge Te Ge Te Ge Te Ge Te Ge Te Ge Te Ge Te Ge Te Ge Te Ge Te Ge Te Ge Te Ge Te Ge Te Ge Te Ge Te N Si Si N N Sr Si Si N N N N Si Si N N Si Si N N Sr Si Si N N N N Si Si N N Si Si N N Sr Si Si N N N N Si Si N N Si Si N N Sr Si Si N N N N Si Si N N Si Si N N Sr Si Si N N N N Si Si N N Si Si N N Sr Si Si N N N N Si Si N N Si Si N N Sr Si Si N N N N Si Si N N Si Si N N Sr Si Si N N N N Si Si N N Si Si N N Sr Si Si N N N N Si Si N N Si Si N N Sr Si Si N N N N Si Si N", "substrate_atoms": 80, "positions_from_the_learned_potential_A": [[-2.1, 6.47, 7.36], [-4.2, 4.08, 7.19], [-4.21, 4.3, 10.03], [-2.1, 6.2, 10.15], [-2.1, 6.31, 13.17], [-4.2, 4.2, 13.17], [-4.2, 4.2, 16.14], [-2.1, 6.31, 16.14], [-2.1, 6.31, 19.11], [-4.2, 4.2, 19.11], [-4.2, 4.2, 22.09], [-2.1, 6.31, 22.09], [-2.24, 6.26, 25.11], [-4.14, 4.2, 25.01], [-4.14, 3.46, 29.56], [-2.11, 6.19, 27.84], [-2.1, 10.68, 7.36], [-4.2, 8.29, 7.19], [-4.21, 8.5, 10.03], [-2.1, 10.41, 10.15], [-2.1, 10.51, 13.17], [-4.2, 8.41, 13.17], [-4.2, 8.41, 16.14], [-2.1, 10.51, 16.14], [-2.1, 10.51, 19.11], [-4.2, 8.41, 19.11], [-4.2, 8.41, 22.09], [-2.1, 10.51, 22.09], [-2.29, 10.58, 24.94], [-4.11, 8.42, 25.25], [-4.18, 7.95, 28.18], [-2.57, 9.88, 29.35], [-6.3, 6.47, 7.36], [-4.2, 12.49, 7.19], [-0.0, 0.09, 10.03], [-6.3, 6.2, 10.15], [-6.31, 6.31, 13.17], [0.0, 0.0, 13.17], [0.0, 0.0, 16.14], [-6.31, 6.31, 16.14], [-6.31, 6.31, 19.11], [0.0, 0.0, 19.11], [0.0, 0.0, 22.09], [-6.31, 6.31, 22.09], [-6.51, 6.29, 24.92], [-8.37, 4.23, 25.07], [-0.33, 0.36, 29.02], [-6.5, 6.13, 29.41], [2.1, 6.47, 7.36], [0.0, 4.08, 7.19], [-0.0, 4.3, 10.03], [2.1, 6.2, 10.15], [2.1, 6.31, 13.17], [0.0, 4.2, 13.17], [0.0, 4.2, 16.14], [2.1, 6.31, 16.14], [2.1, 6.31, 19.11], [0.0, 4.2, 19.11], [0.0, 4.2, 22.09], [2.1, 6.31, 22.09], [1.9, 6.3, 24.93], [0.02, 4.21, 24.96], [-0.48, 4.05, 28.36], [2.3, 6.27, 28.55], [-2.1, 2.27, 7.36], [0.0, 8.29, 7.19], [-0.0, 8.5, 10.03], [-2.1, 2.0, 10.15], [-2.1, 2.1, 13.17], [0.0, 8.41, 13.17], [0.0, 8.41, 16.14], [-2.1, 2.1, 16.14], [-2.1, 2.1, 19.11], [0.0, 8.41, 19.11], [0.0, 8.41, 22.09], [-2.1, 2.1, 22.09], [-2.35, 2.09, 25.07], [0.03, 8.38, 24.94], [0.17, 7.94, 28.24], [-2.33, 2.04, 27.9], [0.69, 7.88, 50.41], [0.02, 3.61, 49.6], [-2.33, 4.77, 49.61], [1.37, 4.52, 49.59], [-2.39, 6.41, 49.58], [-5.46, 6.11, 47.92], [-1.34, 6.69, 48.28], [0.96, 5.54, 48.28], [-1.02, 8.39, 48.19], [2.13, 6.82, 48.19], [-2.13, 6.37, 46.73], [1.18, 4.71, 46.73], [-2.57, 4.7, 46.58], [0.11, 3.36, 46.58], [-4.5, 8.01, 46.57], [0.72, 7.94, 45.91], [-3.02, 7.56, 45.85], [-5.74, 8.91, 45.85], [-1.97, 8.93, 45.69], [3.13, 6.37, 45.69], [-0.2, 6.05, 44.24], [-6.5, 6.69, 44.24], [-4.35, 5.63, 44.24], [-6.2, 8.4, 44.24], [-3.17, 6.89, 44.24], [3.11, 6.38, 42.8], [-1.96, 8.92, 42.8], [-5.72, 8.91, 42.63], [-3.04, 7.58, 42.63], [0.74, 7.98, 42.61], [-4.52, 7.98, 41.93], [0.11, 3.37, 41.91], [-2.57, 4.71, 41.91], [1.19, 4.72, 41.74], [-2.15, 6.38, 41.74], [-5.46, 6.05, 40.29], [-1.24, 6.69, 40.3], [0.91, 5.63, 40.3], [-0.94, 8.4, 40.3], [2.09, 6.89, 40.3], [-2.15, 6.38, 38.86], [1.19, 4.71, 38.85], [-2.57, 4.71, 38.68], [0.11, 3.37, 38.68], [-4.52, 7.98, 38.66], [0.74, 7.98, 37.99], [-3.05, 7.57, 37.96], [-5.72, 8.91, 37.97], [-1.97, 8.92, 37.79], [3.11, 6.38, 37.79], [-0.2, 6.05, 36.35], [-6.5, 6.69, 36.35], [-4.35, 5.63, 36.35], [-6.2, 8.4, 36.35], [-3.17, 6.89, 36.35], [3.11, 6.39, 34.89], [-1.98, 8.94, 34.91], [-5.76, 8.92, 34.76], [-3.03, 7.57, 34.76], [0.72, 7.98, 34.69], [-4.51, 8.03, 34.04], [0.12, 3.33, 34.02], [-2.51, 4.7, 34.04], [1.11, 4.76, 33.96], [-2.13, 6.38, 33.88], [-5.24, 6.06, 32.61], [-1.35, 6.72, 32.32], [0.88, 5.6, 32.43], [-1.1, 8.46, 32.44], [2.0, 6.94, 32.38], [-2.37, 6.4, 31.03], [1.55, 4.61, 31.26], [-2.4, 4.74, 30.84], [0.47, 3.42, 30.96], [0.38, 8.01, 30.18], [-1.41, 3.68, 50.41], [2.12, 7.81, 49.6], [-0.23, 8.98, 49.61], [3.48, 8.72, 49.59], [-0.29, 10.61, 49.58], [-3.36, 10.31, 47.92], [-3.44, 2.48, 48.28], [-1.14, 1.33, 48.28], [-3.12, 4.19, 48.19], [0.03, 2.61, 48.19], [-4.24, 2.17, 46.73], [-0.92, 0.5, 46.73], [-0.47, 8.9, 46.58], [2.21, 7.56, 46.58], [-6.6, 3.81, 46.57], [-1.38, 3.74, 45.91], [-5.13, 3.36, 45.85], [-7.84, 4.71, 45.85], [-4.08, 4.73, 45.69], [1.03, 2.17, 45.69], [-2.3, 1.85, 44.24], [-4.39, 10.9, 44.24], [-2.25, 9.84, 44.24], [-8.3, 4.19, 44.24], [-5.27, 2.69, 44.24], [1.01, 2.18, 42.8], [-4.06, 4.71, 42.8], [-7.82, 4.71, 42.63], [-5.15, 3.37, 42.63], [-1.36, 3.77, 42.61], [-6.62, 3.77, 41.93], [2.21, 7.57, 41.91], [-0.47, 8.91, 41.91], [-0.91, 0.51, 41.74], [-4.25, 2.17, 41.74], [-3.36, 10.25, 40.29], [-3.34, 2.49, 40.3], [-1.2, 1.43, 40.3], [-3.04, 4.19, 40.3], [-0.02, 2.69, 40.3], [-4.25, 2.18, 38.86], [-0.91, 0.51, 38.85], [-0.47, 8.91, 38.68], [2.21, 7.58, 38.68], [-6.62, 3.77, 38.66], [-1.36, 3.77, 37.99], [-5.15, 3.37, 37.96], [-7.82, 4.71, 37.97], [-4.07, 4.72, 37.79], [1.01, 2.17, 37.79], [-2.3, 1.85, 36.35], [-4.39, 10.9, 36.35], [-2.25, 9.84, 36.35], [-8.3, 4.19, 36.35], [-5.27, 2.69, 36.35], [1.04, 2.15, 34.91], [-4.05, 4.72, 34.9], [-7.8, 4.69, 34.73], [-5.11, 3.36, 34.74], [-1.36, 3.7, 34.72], [-6.58, 3.76, 34.01], [2.19, 7.6, 34.0], [-0.49, 8.92, 34.02], [-0.86, 0.45, 33.77], [-4.19, 2.16, 33.88], [-3.55, 10.22, 32.71], [-3.26, 2.47, 32.44], [-1.14, 1.34, 32.3], [-2.91, 4.15, 32.43], [0.07, 2.56, 32.42], [-4.26, 2.26, 31.06], [3.17, 8.78, 30.84], [-0.7, 9.1, 30.89], [1.94, 7.57, 30.77], [-1.0, 3.89, 30.22]], "relaxed_positions_A": [[-2.1, 6.47, 7.36], [-4.2, 4.08, 7.19], [-4.21, 4.3, 10.03], [-2.1, 6.2, 10.15], [-2.1, 6.31, 13.17], [-4.2, 4.2, 13.17], [-4.2, 4.2, 16.14], [-2.1, 6.31, 16.14], [-2.1, 6.31, 19.11], [-4.2, 4.2, 19.11], [-4.2, 4.2, 22.09], [-2.1, 6.31, 22.09], [-2.16, 6.4, 25.17], [-4.27, 4.18, 25.05], [-4.09, 3.35, 29.63], [-2.11, 6.21, 27.91], [-2.1, 10.68, 7.36], [-4.2, 8.29, 7.19], [-4.21, 8.5, 10.03], [-2.1, 10.41, 10.15], [-2.1, 10.51, 13.17], [-4.2, 8.41, 13.17], [-4.2, 8.41, 16.14], [-2.1, 10.51, 16.14], [-2.1, 10.51, 19.11], [-4.2, 8.41, 19.11], [-4.2, 8.41, 22.09], [-2.1, 10.51, 22.09], [-2.16, 10.72, 24.93], [-4.27, 8.36, 25.54], [-4.2, 8.06, 28.36], [-2.24, 10.04, 29.17], [-6.3, 6.47, 7.36], [-4.2, 12.49, 7.19], [-0.0, 0.09, 10.03], [-6.3, 6.2, 10.15], [-6.31, 6.31, 13.17], [0.0, 0.0, 13.17], [0.0, 0.0, 16.14], [-6.31, 6.31, 16.14], [-6.31, 6.31, 19.11], [0.0, 0.0, 19.11], [0.0, 0.0, 22.09], [-6.31, 6.31, 22.09], [-6.44, 6.42, 24.93], [-8.44, 4.21, 25.08], [-0.3, 0.41, 29.02], [-6.39, 6.22, 29.28], [2.1, 6.47, 7.36], [0.0, 4.08, 7.19], [-0.0, 4.3, 10.03], [2.1, 6.2, 10.15], [2.1, 6.31, 13.17], [0.0, 4.2, 13.17], [0.0, 4.2, 16.14], [2.1, 6.31, 16.14], [2.1, 6.31, 19.11], [0.0, 4.2, 19.11], [0.0, 4.2, 22.09], [2.1, 6.31, 22.09], [2.02, 6.49, 24.92], [-0.03, 4.2, 24.97], [-0.49, 4.1, 28.34], [2.5, 6.31, 28.54], [-2.1, 2.27, 7.36], [0.0, 8.29, 7.19], [-0.0, 8.5, 10.03], [-2.1, 2.0, 10.15], [-2.1, 2.1, 13.17], [0.0, 8.41, 13.17], [0.0, 8.41, 16.14], [-2.1, 2.1, 16.14], [-2.1, 2.1, 19.11], [0.0, 8.41, 19.11], [0.0, 8.41, 22.09], [-2.1, 2.1, 22.09], [-2.22, 2.23, 24.99], [-0.03, 8.39, 24.97], [0.21, 7.91, 28.26], [-2.31, 2.07, 27.89], [0.77, 7.87, 50.44], [0.09, 3.59, 49.63], [-2.25, 4.76, 49.64], [1.45, 4.51, 49.61], [-2.32, 6.4, 49.61], [-5.38, 6.1, 47.95], [-1.26, 6.67, 48.31], [1.04, 5.52, 48.31], [-0.94, 8.38, 48.22], [2.21, 6.8, 48.22], [-2.06, 6.36, 46.76], [1.25, 4.69, 46.76], [-2.5, 4.69, 46.6], [0.18, 3.34, 46.61], [-4.42, 8.0, 46.59], [0.8, 7.93, 45.94], [-2.95, 7.55, 45.88], [-5.67, 8.9, 45.88], [-1.9, 8.92, 45.72], [3.2, 6.36, 45.72], [-0.13, 6.04, 44.27], [-6.42, 6.68, 44.27], [-4.27, 5.62, 44.27], [-6.12, 8.39, 44.27], [-3.09, 6.88, 44.27], [3.18, 6.37, 42.83], [-1.89, 8.9, 42.83], [-5.65, 8.9, 42.66], [-2.97, 7.56, 42.66], [0.81, 7.96, 42.63], [-4.44, 7.97, 41.96], [0.18, 3.36, 41.94], [-2.49, 4.69, 41.94], [1.26, 4.7, 41.77], [-2.07, 6.37, 41.77], [-5.38, 6.04, 40.32], [-1.17, 6.68, 40.33], [0.98, 5.62, 40.33], [-0.87, 8.39, 40.33], [2.16, 6.88, 40.32], [-2.07, 6.37, 38.89], [1.27, 4.7, 38.88], [-2.49, 4.69, 38.71], [0.18, 3.36, 38.71], [-4.44, 7.96, 38.69], [0.81, 7.97, 38.02], [-2.97, 7.56, 37.99], [-5.64, 8.9, 37.99], [-1.89, 8.91, 37.82], [3.18, 6.37, 37.82], [-0.13, 6.04, 36.38], [-6.42, 6.68, 36.38], [-4.27, 5.62, 36.38], [-6.12, 8.39, 36.38], [-3.09, 6.88, 36.38], [3.19, 6.37, 34.92], [-1.9, 8.92, 34.95], [-5.69, 8.9, 34.77], [-2.95, 7.56, 34.78], [0.81, 7.97, 34.75], [-4.42, 8.02, 34.05], [0.21, 3.31, 34.03], [-2.43, 4.68, 34.08], [1.19, 4.74, 33.97], [-2.04, 6.36, 33.93], [-5.08, 6.11, 32.51], [-1.28, 6.69, 32.36], [0.94, 5.59, 32.44], [-1.02, 8.43, 32.47], [2.06, 6.93, 32.42], [-2.39, 6.4, 31.11], [1.6, 4.62, 31.24], [-2.35, 4.74, 30.88], [0.51, 3.43, 30.95], [0.48, 7.94, 30.21], [-1.33, 3.67, 50.44], [2.19, 7.8, 49.63], [-0.15, 8.97, 49.64], [3.55, 8.71, 49.61], [-0.22, 10.6, 49.61], [-3.28, 10.3, 47.95], [-3.36, 2.47, 48.31], [-1.06, 1.32, 48.31], [-3.05, 4.18, 48.22], [0.1, 2.6, 48.22], [-4.16, 2.15, 46.76], [-0.85, 0.49, 46.76], [-0.4, 8.89, 46.6], [2.28, 7.55, 46.61], [-6.52, 3.79, 46.59], [-1.3, 3.73, 45.94], [-5.05, 3.35, 45.88], [-7.77, 4.7, 45.88], [-4.0, 4.71, 45.72], [1.1, 2.16, 45.72], [-2.23, 1.83, 44.27], [-4.32, 10.88, 44.27], [-2.17, 9.82, 44.27], [-8.22, 4.18, 44.27], [-5.19, 2.67, 44.27], [1.08, 2.16, 42.83], [-3.99, 4.7, 42.83], [-7.75, 4.69, 42.66], [-5.07, 3.36, 42.66], [-1.29, 3.76, 42.63], [-6.54, 3.76, 41.96], [2.28, 7.56, 41.94], [-0.39, 8.9, 41.94], [-0.84, 0.5, 41.77], [-4.17, 2.16, 41.77], [-3.28, 10.24, 40.32], [-3.27, 2.48, 40.33], [-1.12, 1.42, 40.33], [-2.97, 4.18, 40.33], [0.06, 2.67, 40.32], [-4.17, 2.16, 38.89], [-0.84, 0.5, 38.88], [-0.39, 8.9, 38.71], [2.29, 7.56, 38.71], [-6.54, 3.76, 38.69], [-1.29, 3.76, 38.02], [-5.07, 3.36, 37.99], [-7.75, 4.69, 37.99], [-3.99, 4.7, 37.82], [1.08, 2.16, 37.82], [-2.23, 1.83, 36.38], [-4.32, 10.88, 36.38], [-2.17, 9.82, 36.38], [-8.22, 4.18, 36.38], [-5.19, 2.67, 36.38], [1.12, 2.13, 34.94], [-3.97, 4.71, 34.93], [-7.72, 4.67, 34.75], [-5.02, 3.34, 34.77], [-1.27, 3.67, 34.75], [-6.5, 3.73, 34.04], [2.27, 7.58, 34.03], [-0.4, 8.9, 34.05], [-0.76, 0.42, 33.8], [-4.09, 2.14, 33.93], [-3.43, 10.24, 32.71], [-3.13, 2.44, 32.51], [-1.04, 1.32, 32.32], [-2.84, 4.13, 32.47], [0.17, 2.55, 32.42], [-4.13, 2.2, 31.15], [3.26, 8.76, 30.87], [-0.57, 9.06, 30.92], [2.04, 7.54, 30.8], [-0.98, 3.9, 30.24]], "largest_force_eV_per_A": 0.075}, "notes_on_the_results": {"warnings": ["SrSi₆N₈'s bare levels, and so the dipole, are those of its partly filled plane, and may be far from a real surface's. So may the line-up, where the crystals hardly bond.", "The joined cell has rearranged, moving an atom of Ge in GeTe by 1.8 Å, and another search could end elsewhere."]}, "run_times": ["structure search with the learned potential PET-MAD and D3 (230 atoms): 557 s on 16 vCPUs (Intel Xeon).", "r²SCAN+rVV10 potentials and edges of a bulk crystal in our DFT code, 2 runs (2 to 15 atoms): 3 to 15 s each on 16 vCPUs (AMD EPYC, Intel Xeon).", "HSE06 band edges of a bulk crystal in our DFT code, 2 runs (2 to 15 atoms): 5 to 12 s each on 16 vCPUs (AMD EPYC).", "r²SCAN+rVV10 relaxation of a slab in our DFT code, 3 runs (80 to 230 atoms): 106 to 2,027 s each on 16 vCPUs (AMD EPYC, Intel Xeon).", "r²SCAN+rVV10 single point of a slab in our DFT code, 3 runs (80 to 230 atoms): 45 to 244 s each on 16 vCPUs (AMD EPYC, Intel Xeon)."]}